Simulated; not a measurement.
{"formula": "Y3GaS", "space_group": "Cmcm", "property": "plasma frequency and Fermi velocity", "method": {"name": "r²SCAN+rVV10", "program": "The DFT code and BoltzTraP2 26.3.1", "known_error": "In our tests on 28 metals, its plasma frequencies missed the measured ones by 13% in the median and were mostly too high, most of all in the magnets Fe and FeSn, at 1.7 and 2.6 times the measured."}, "notes": ["BoltzTraP2 interpolated the bands from 396 irreducible k-points. The sums over the Fermi surface are at 300 K, without spin–orbit coupling. The plasma frequency is Drude's, unscreened. All electrons are taken to have one mean free path λ, which isn't calculated. Correlations that make electrons heavier are left out.", "These are the figures of the magnetic order that is given, and can change much with that order."], "caution": "The crystal's structure or ground state is in some doubt; see the notes after the results.", "values": {"plasma_frequency_eV": 2.47, "rms_fermi_velocity_1e5_m_per_s": 3.2, "resistivity_times_mean_free_path_1e-16_ohm_m2": 28.9, "lowest_plasma_frequency_eV": 1.64, "highest_plasma_frequency_eV": 3.56, "resistivity_times_mean_free_path_along_best_axis_1e-16_ohm_m2": 16.0, "resistivity_times_mean_free_path_along_worst_axis_1e-16_ohm_m2": 52.3, "spin_polarisation_of_current_percent": 18}, "structure": {"cell": {"a": 3.901, "b": 12.74, "c": 9.992}, "sites": [["Y", "4c", 0, 0.0711, 0.25], ["Y", "8f", 0, 0.3589, 0.0641], ["Ga", "4c", 0, 0.7467, 0.25], ["S", "4a", 0, 0, 0]], "relaxed_in": "r²SCAN+rVV10", "starting_structure": "a guess, made by putting other elements into another crystal's structure, and relaxing or resizing it with learned potentials"}, "ground_state": {"method": "r²SCAN+rVV10", "program": "dft", "energy_above_hull_meV_per_atom": 9, "magnetic_order": "ferromagnetic"}, "notes_on_the_results": {"notes": ["The plasma frequency is 3.56 eV along a, 1.71 along c and 1.64 along b, with a root mean square of 2.47.", "The resistivity times λ is 16.0 × 10⁻¹⁶ Ω m² along a, 45.3 along c and 52.3 along b, with a harmonic mean of 28.9.", "The mean plasma frequency is 1.90 eV for the majority spin and 1.58 eV for the minority spin, which add in squares. In these sums the two spins have 0.33 and 0.23 states per eV and atom, with root-mean-square velocities of 3.21 and 3.18 × 10⁵ m/s. With one relaxation time, the current's spin polarisation is 18%, in favour of the majority spin.", "The remaining notes are on the crystal's structure and ground state.", "DFT often gives a metal weak moments that the real one lacks, so this one's may not be real."]}, "run_times": {"this_property": ["r²SCAN+rVV10 single point with band energies, 5 runs (10 atoms, 432 k-points, spin-polarised): from 31 s (bands at 168 k-points) to 46 s (bands at 66 k-points) on 16 vCPUs (AMD EPYC), summing to 3.3 min.", "BoltzTraP2, band interpolation and Boltzmann transport, 3 runs (10 atoms): from 5 s (15 bands, 66 irreducible k-points) to 6 s (16 bands, 396 irreducible k-points) on 4 vCPUs (AMD EPYC), summing to 16 s.", "Together these used 53 vCPU-minutes."]}}